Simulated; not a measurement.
{"subject": "Diffusion of Cl in place of Sc, with one Sc vacancy, along the Σ5 (210)[001] symmetric tilt boundary of Al3Sc (L12)", "series": ["Vacancies, alone or with a guest, diffusing along the Σ5 (210)[001] symmetric tilt boundary of Al3Sc (L12), in which the moving element changes", "Diffusion of Cl in place of Sc, with one Sc vacancy, along grain boundaries of Al3Sc (L12), in which the boundary changes"], "method": "Plane-wave PAW r²SCAN, at a cutoff of 360 eV, with no spin–orbit coupling, zero-point energy, tunnelling or entropy. The periodic cell has 168 sites and one defect, 9.1 Å from its images. Its size is fixed, as are the atoms at its second boundary, 13.2 Å away. The perfect crystal's cell has 108 sites, and meshes that are about as dense. A learned potential proposed the defect's forms and the hops between them, some of several atoms at once, within about 4.5 Å of the boundary. An optimiser of ours then relaxed on r²SCAN's forces the forms that might be lowest, and the forms and saddles of the lowest routes, aiming at 0.03 eV/Å, on 3 k-points and with a Gaussian smearing of 0.25 eV. Those runs had no spin. It passed by those of the host's hops that the potential, corrected by the case's DFT results, put about 0.3 eV or more under their route's top. For some lesser hop it found only a path that stays under the route's top, and no saddle. Hops in which atoms pass from site to site in a ring round the cell, or that take an antisite about half its width from the rest of the defect, were left out. Each relaxed hop was traced from end to end, in steps that move no atom by more than about 1 Å, so a short one may have no points but its ends and its top. No frequencies were calculated. Each energy is a single point on 18 k-points, with a search for lower electronic states, extrapolated from a smearing of 0.15 eV. There the program solves a few k-points and interpolates to the rest, and the search's trials take a coarser mesh. The other methods are such single points on r²SCAN's deciding structures, on 18 k-points, scaled to their own volume of Al3Sc: PBEsol (390 eV, lengths × 0.9961) and RPBE (390 eV, lengths × 1.0128). Lengths, charges and moments are r²SCAN's. A route is a chain of hops that carries Cl on without end, at least partly along the named direction, and its migration barrier is its highest point over that defect's lowest form. A guest and its vacancy or extra atom travel together, within about half the cell's width, so routes on which they part are left out. Of the host's atoms only Sc was sent from site to site, so forms and routes with antisites weren't sought, though any that turned up count. They could raise or lower the barrier. Each migration barrier counts from the lowest state in its own cell, so where the boundary binds the mover it can have a higher one than the crystal and still carry more.", "known_errors": "In random cases without a gap, a second search, twice as hard and on another potential, changed the easiest direction's value by 0.03 eV on average (2% of the mean value), and by over 0.1 eV in 4 of 32, and the other direction's by 0.02 eV on average (1% of the mean value), and by over 0.1 eV in 3 of 32. In tests, mostly of metals' grain boundaries, a new search in a cell of about twice the area changed the easiest direction's value by 0.15 eV on average (8% of the mean value), and by over 0.1 eV in 7 of 12, and the other direction's by 0.13 eV on average (6% of the mean value), and by over 0.1 eV in 3 of 11. One ordered boundary or interface at 0 K isn't a real one, which is more disordered and has many routes. ", "lab_check": "Too few measurements could be compared to pass or fail our migration barriers in conducting compounds. The mean error of r²SCAN was 1.56 eV for 3 loosely measured activation energies of guests in films of TiN (205% of their size, with all of ours too high). Such measurements disagree widely, and a film may have open gaps between its grains.", "clean_boundary": {"method": "r²SCAN", "crystal": "L12", "sigma": 5, "disorientation_deg": 36.87, "energy_J_m2": 0.9, "excess_volume_A": 0.41, "work_of_separation_J_m2": 2.28, "roomiest_hole_radius_A": 2.34, "roomiest_hole_radius_in_the_bulk_A": 2.04, "repeat_in_coincidence_cells": 1, "found_by": "A search of 1,721 trials on interatomic potentials, ranked by the learned PET-MAD, varied the grains' slide, the boundary's number of atoms and its repeat, at the crystal's composition. r²SCAN relaxed the lowest candidates, and this is the lowest of those that ended soundly, or the simplest that ties with it. Another form lies within 3% of its energy."}, "doubts": ["At the boundary a lone Sc vacancy's lowest route passes through antisites in r²SCAN. Those weren't sought systematically beside the guest, so the guest's barrier may be too high, and its values don't compare with that vacancy's.", "Some of these results are doubtful; see the notes after them."], "in_the_perfect_crystal": [{"defect": "Cl in place of Sc, with one Sc vacancy", "searched": {"PET-MAD": {"starts": 17, "forms": 38, "paths": 162}, "r²SCAN": {"forms": 9, "paths": 5}}, "forms": [{"form": "A", "Cl": {"neighbours_A": {"Al": [2.83, 2.84, 2.84, 2.85, 2.85, 2.86, 2.86, 2.86, 2.86, 2.88, 2.88, 2.88]}, "next_atom_beyond_those_A": 4.11, "Voronoi_volume_A3": 16.5, "from_the_nearest_Sc_site_A": 0.03, "Bader_charge_e": -1.07}, "emptiest_Sc_site_before_it_was_emptied": {"neighbours_A": {"Al": [2.89, 2.89, 2.89, 2.89, 2.89, 2.89, 2.89, 2.89, 2.89, 2.89, 2.89, 2.89]}, "next_atom_beyond_those_A": 4.09, "Voronoi_volume_A3": 17.1}, "nearest_atom_to_that_site_now_A": 2.81, "Cl_to_that_A": 7.11, "over_the_lowest_form_eV": {"r²SCAN": 0.0}}, {"form": "B", "Cl": {"neighbours_A": {"Al": [2.78, 2.79, 2.79, 2.79, 2.8, 2.86, 2.87, 2.93, 2.94, 2.94, 2.94, 3.01]}, "next_atom_beyond_those_A": 4.01, "Voronoi_volume_A3": 16.7, "from_the_nearest_Sc_site_A": 0.17, "Bader_charge_e": -1.07}, "emptiest_Sc_site_before_it_was_emptied": {"neighbours_A": {"Al": [2.89, 2.89, 2.89, 2.89, 2.89, 2.89, 2.89, 2.89, 2.89, 2.89, 2.89, 2.89]}, "next_atom_beyond_those_A": 4.09, "Voronoi_volume_A3": 17.1}, "nearest_atom_to_that_site_now_A": 2.8, "Cl_to_that_A": 5.61, "over_the_lowest_form_eV": {"r²SCAN": 0.05}}, {"form": "C", "Cl": {"neighbours_A": {"Al": [2.44, 2.46, 2.84, 2.86], "Sc": [2.71]}, "next_atom_beyond_those_A": 3.18, "Voronoi_volume_A3": 21.0, "from_the_nearest_Sc_site_A": 1.86, "Bader_charge_e": -1.05}, "antisites": ["Al on Sc, 4.1 Å from the empty site"], "atoms_between_sites": ["Cl"], "element_of_the_empty_site": "Sc", "emptiest_Sc_site_before_it_was_emptied": {"neighbours_A": {"Al": [2.89, 2.89, 2.89, 2.89, 2.89, 2.89, 2.89, 2.89, 2.89, 2.89, 2.89, 2.89]}, "next_atom_beyond_those_A": 4.09, "Voronoi_volume_A3": 17.1}, "nearest_atom_to_that_site_now_A": 0.1, "Cl_to_that_A": 3.43, "host_atoms_well_off_their_sites": 1, "over_the_lowest_form_eV": {"r²SCAN": 0.08}}, {"form": "D", "Cl": {"neighbours_A": {"Sc": [2.41], "Al": [2.66, 2.67, 2.69, 2.95, 2.95, 3.02, 3.03, 3.09, 3.14, 3.15]}, "next_atom_beyond_those_A": 3.21, "Voronoi_volume_A3": 16.8, "from_the_nearest_Sc_site_A": 0.46, "Bader_charge_e": -1.07}, "antisites": ["Al on Sc, 5.8 Å from the empty site", "Sc on Al, 2.9 Å from the empty site"], "element_of_the_empty_site": "Sc", "emptiest_Sc_site_before_it_was_emptied": {"neighbours_A": {"Al": [2.89, 2.89, 2.89, 2.89, 2.89, 2.89, 2.89, 2.89, 2.89, 2.89, 2.89, 2.89]}, "next_atom_beyond_those_A": 4.09, "Voronoi_volume_A3": 17.1}, "nearest_atom_to_that_site_now_A": 0.11, "Cl_to_that_A": 3.64, "host_atoms_well_off_their_sites": 2, "over_the_lowest_form_eV": {"r²SCAN": 2.02}}], "main_hops": [{"hop": 1, "between_forms": ["D", "one that isn't listed"], "atoms_that_move_A": [["Cl", 3.03]], "Cl_at_the_top": {"neighbours_A": {"Al": [2.25, 2.37, 2.38], "Sc": [2.37]}, "next_atom_beyond_those_A": 3.38, "Voronoi_volume_A3": 20.1, "Bader_charge_e": -1.21}, "top_over_the_lowest_form_eV": {"r²SCAN": 2.45}}, {"hop": 2, "between_forms": ["one that isn't listed", "one that isn't listed"], "atoms_that_move_A": [["Sc", 2.77], ["Cl", 1.59]], "Cl_at_the_top": {"neighbours_A": {"Al": [2.4, 2.41], "Sc": [2.43]}, "next_atom_beyond_those_A": 2.74, "Voronoi_volume_A3": 17.8, "Bader_charge_e": -1.15}, "top_over_the_lowest_form_eV": {"r²SCAN": 2.46}}, {"hop": 3, "between_forms": ["C", "D"], "atoms_that_move_A": [["Sc", 2.71], ["Cl", 1.59]], "Cl_at_the_top": {"neighbours_A": {"Sc": [2.45], "Al": [2.48, 2.48]}, "next_atom_beyond_those_A": 2.84, "Voronoi_volume_A3": 17.5, "Bader_charge_e": -1.09}, "top_over_its_two_ends_eV": {"r²SCAN": [2.44, 0.5]}, "top_over_the_lowest_form_eV": {"r²SCAN": 2.52}}], "lowest_route_in_any_direction": {"hops_in_a_repeat": 16, "repeat_A": 4.09, "highest_hop": 3, "migration_barrier_eV": {"r²SCAN": 2.52, "PBEsol": 2.56, "RPBE": 2.34}}}], "at_the_boundary": [{"defect": "Cl in place of Sc, with one Sc vacancy", "searched": {"PET-MAD": {"starts": 45, "forms": 108, "paths": 348}, "r²SCAN": {"forms": 25, "paths": 13, "further_tops_looked_at": 17}}, "forms": [{"form": "A", "Cl": {"height_A": 1.58, "neighbours_A": {"Al": [2.39, 2.43], "Sc": [2.61]}, "next_atom_beyond_those_A": 3.03, "Voronoi_volume_A3": 21.3, "from_the_nearest_Sc_site_A": 1.54}, "emptiest_Sc_site_before_it_was_emptied": {"height_A": 2.98, "neighbours_A": {"Al": [2.85, 2.85, 2.88, 2.88, 2.88, 2.89, 2.89, 2.89, 2.89, 2.9, 2.94]}, "next_atom_beyond_those_A": 3.94, "Voronoi_volume_A3": 18.4}, "nearest_atom_to_that_site_now_A": 1.16, "Cl_to_that_A": 4.06, "host_atoms_well_off_their_sites": 1, "over_the_lowest_form_eV": {"r²SCAN": 0.0}}, {"form": "B", "Cl": {"height_A": 0.12, "neighbours_A": {"Al": [2.34, 2.55, 2.99, 3.04], "Sc": [2.76]}, "next_atom_beyond_those_A": 3.18, "Voronoi_volume_A3": 21.8, "from_the_nearest_Sc_site_A": 1.23}, "emptiest_Sc_site_before_it_was_emptied": {"height_A": 0.87, "neighbours_A": {"Al": [2.92, 2.92, 2.96, 2.96, 3.04, 3.06, 3.06, 3.07, 3.07, 3.11, 3.24, 3.31, 3.31]}, "next_atom_beyond_those_A": 4.0, "Voronoi_volume_A3": 20.7}, "nearest_atom_to_that_site_now_A": 1.96, "Cl_to_that_A": 4.1, "host_atoms_well_off_their_sites": 1, "over_the_lowest_form_eV": {"r²SCAN": 0.08}}, {"form": "C", "Cl": {"height_A": 1.06, "neighbours_A": {"Al": [2.33, 2.36]}, "next_atom_beyond_those_A": 2.97, "Voronoi_volume_A3": 25.3, "from_the_nearest_Sc_site_A": 1.97}, "emptiest_Sc_site_before_it_was_emptied": {"height_A": 2.98, "neighbours_A": {"Al": [2.85, 2.85, 2.88, 2.88, 2.88, 2.89, 2.89, 2.89, 2.89, 2.9, 2.94]}, "next_atom_beyond_those_A": 3.94, "Voronoi_volume_A3": 18.4}, "nearest_atom_to_that_site_now_A": 2.1, "Cl_to_that_A": 2.1, "host_atoms_well_off_their_sites": 1, "over_the_lowest_form_eV": {"r²SCAN": 0.25}}, {"form": "D", "Cl": {"height_A": 1.61, "neighbours_A": {"Al": [2.4, 2.49, 2.9], "Sc": [2.62]}, "next_atom_beyond_those_A": 3.24, "Voronoi_volume_A3": 22.7, "from_the_nearest_Sc_site_A": 1.42}, "emptiest_Sc_site_before_it_was_emptied": {"height_A": 2.98, "neighbours_A": {"Al": [2.85, 2.85, 2.88, 2.88, 2.88, 2.89, 2.89, 2.89, 2.89, 2.9, 2.94]}, "next_atom_beyond_those_A": 3.94, "Voronoi_volume_A3": 18.4}, "nearest_atom_to_that_site_now_A": 1.29, "Cl_to_that_A": 4.62, "host_atoms_well_off_their_sites": 1, "over_the_lowest_form_eV": {"r²SCAN": 0.27}}, {"form": "E", "Cl": {"height_A": 1.47, "neighbours_A": {"Al": [2.29], "Sc": [2.61, 2.7]}, "next_atom_beyond_those_A": 3.04, "Voronoi_volume_A3": 21.0, "from_the_nearest_Sc_site_A": 2.48}, "antisites": ["Al on Sc, 4.1 Å from the empty site"], "atoms_between_sites": ["Cl"], "element_of_the_empty_site": "Sc", "emptiest_Sc_site_before_it_was_emptied": {"height_A": 2.98, "neighbours_A": {"Al": [2.85, 2.85, 2.88, 2.88, 2.88, 2.89, 2.89, 2.89, 2.89, 2.9, 2.94]}, "next_atom_beyond_those_A": 3.94, "Voronoi_volume_A3": 18.4}, "nearest_atom_to_that_site_now_A": 0.13, "Cl_to_that_A": 3.31, "host_atoms_well_off_their_sites": 1, "over_the_lowest_form_eV": {"r²SCAN": 0.43}}, {"form": "F", "Cl": {"height_A": 0.16, "neighbours_A": {"Al": [2.42], "Sc": [2.43]}, "next_atom_beyond_those_A": 2.7, "Voronoi_volume_A3": 20.2, "from_the_nearest_Sc_site_A": 0.84}, "antisites": ["Sc on Al, 2.9 Å from the empty site"], "atoms_between_sites": ["Al", "Al", "Cl"], "element_of_the_empty_site": "Sc", "emptiest_Sc_site_before_it_was_emptied": {"height_A": 2.98, "neighbours_A": {"Al": [2.85, 2.85, 2.88, 2.88, 2.88, 2.89, 2.89, 2.89, 2.89, 2.9, 2.94]}, "next_atom_beyond_those_A": 3.94, "Voronoi_volume_A3": 18.4}, "nearest_atom_to_that_site_now_A": 2.59, "Cl_to_that_A": 5.28, "host_atoms_well_off_their_sites": 3, "over_the_lowest_form_eV": {"r²SCAN": 1.76}}], "main_hops": [{"hop": 1, "between_forms": ["F", "C"], "atoms_that_move_A": [["Sc", 3.02], ["Cl", 1.28], ["Al", 0.95]], "Cl_at_the_top": {"height_A": 0.45, "neighbours_A": {"Al": [2.52, 2.57, 2.77, 2.97, 3.23], "Sc": [2.55]}, "next_atom_beyond_those_A": 3.64, "Voronoi_volume_A3": 22.7}, "top_over_its_two_ends_eV": {"r²SCAN": [0.2, 1.72]}, "top_over_the_lowest_form_eV": {"r²SCAN": 1.96}}, {"hop": 2, "between_forms": ["one that isn't listed", "F"], "atoms_that_move_A": [["Sc", 2.73], ["Cl", 2.22]], "Cl_at_the_top": {"height_A": 0.47, "neighbours_A": {"Al": [2.37, 2.67], "Sc": [2.46]}, "next_atom_beyond_those_A": 2.99, "Voronoi_volume_A3": 19.0}, "top_over_the_lowest_form_eV": {"r²SCAN": 1.97}}, {"hop": 3, "between_forms": ["E", "D"], "atoms_that_move_A": [["Sc", 4.1], ["Cl", 1.65], ["Al", 1.33]], "Cl_at_the_top": {"height_A": 1.95, "neighbours_A": {"Al": [2.37], "Sc": [2.45, 2.58]}, "next_atom_beyond_those_A": 2.87, "Voronoi_volume_A3": 19.7}, "top_over_its_two_ends_eV": {"r²SCAN": [2.01, 2.16]}, "top_over_the_lowest_form_eV": {"r²SCAN": 2.44}}], "lowest_route_along_[001]": {"hops_in_a_repeat": 10, "repeat_A": {"[001]": 4.09, "[1-20]": 0.0}, "highest_hop": 2, "migration_barrier_eV": {"r²SCAN": 1.97, "PBEsol": 1.97, "RPBE": 1.74}}, "lowest_route_along_[1-20]": {"hops_in_a_repeat": 32, "repeat_A": {"[001]": 0.0, "[1-20]": 9.14}, "highest_hop": 3, "migration_barrier_eV": {"r²SCAN": 2.44, "PBEsol": 2.44, "RPBE": 2.22}}}], "result": {"in the perfect crystal": {"migration_barrier_eV": {"r²SCAN": 2.52, "PBEsol": 2.56, "RPBE": 2.34}}, "along [001]": {"migration_barrier_eV": {"r²SCAN": 1.97, "PBEsol": 1.97, "RPBE": 1.74}}, "along [1-20]": {"migration_barrier_eV": {"r²SCAN": 2.44, "PBEsol": 2.44, "RPBE": 2.22}}, "segregation_energy_eV_negative_if_bound": {"r²SCAN": -1.92, "PBEsol": -1.57, "RPBE": -1.53}, "easiest_top_over_the_lowest_state_in_the_perfect_crystal_eV": {"r²SCAN": 0.05, "PBEsol": 0.4, "RPBE": 0.21}, "easiest_direction_less_the_perfect_crystal_eV": {"r²SCAN": -0.55, "PBEsol": -0.59, "RPBE": -0.6}, "agreement": "The methods agree on the sign. In r²SCAN, PBEsol and RPBE the migration barrier is lower along the boundary. They span 0.05 eV, or 8% of the largest.", "with_the_segregation_energy_counted": {"about": "That difference plus the segregation energy is the change in the activation energy of the flux that this defect carries, while it's dilute and in equilibrium with the perfect crystal. A strongly bound one soon fills its sites, and then gains less. Another defect may carry more.", "easiest_direction_less_the_perfect_crystal_eV": {"r²SCAN": -2.46, "PBEsol": -2.16, "RPBE": -2.13}, "agreement": "The methods agree on the sign. In r²SCAN, PBEsol and RPBE that flux has a lower activation energy along the boundary. They span 0.33 eV, or 13% of the largest."}, "log10_rates": {"about": "The common logarithm of (kT/h) exp(−E/kT), per second, with that migration barrier as E. The prefactor is assumed, and entropies and correlation are left out, so it may be off by a few powers of ten. It's for a defect that is already there.", "at_100_C": {"easiest direction": {"r²SCAN": -13.7, "PBEsol": -13.7, "RPBE": -10.6, "spread": 3.1}, "perfect crystal": {"r²SCAN": -21.1, "PBEsol": -21.7, "RPBE": -18.7, "spread": 3.0}}, "at_400_C": {"easiest direction": {"r²SCAN": -1.6, "PBEsol": -1.6, "RPBE": 0.1, "spread": 1.7}, "perfect crystal": {"r²SCAN": -5.7, "PBEsol": -6.0, "RPBE": -4.4, "spread": 1.6}}}}, "structures": {"of": "Cl in place of Sc, with one Sc vacancy, at the boundary, relaxed in r²SCAN", "cell_A": [[12.2598, 0.0, 0.0], [0.0, 9.1379, 0.0], [0.0, 0.0, 26.415]], "boundary_at_z_A": 13.21, "symbols": "Al Al Al Al Al Al Al Al Al Al Al Al Al Al Al Al Al Al Sc Sc Sc Sc Sc Sc Al Al Al Al Al Al Al Al Al Al Al Al Al Al Al Al Al Al Al Al Al Al Al Al Al Al Al Al Al Al Al Al Al Al Al Al Al Al Al Al Al Al Al Al Al Al Al Al Al Al Al Al Al Al Al Al Al Al Al Al Al Al Al Al Al Al Al Al Al Al Al Al Al Al Al Al Al Al Al Al Al Al Al Al Al Al Al Al Al Al Al Al Al Al Al Al Al Al Al Al Al Al Al Al Al Al Al Al Sc Sc Sc Sc Sc Sc Sc Sc Sc Sc Sc Sc Sc Sc Sc Sc Sc Sc Sc Sc Sc Sc Sc Sc Sc Sc Sc Sc Sc Sc Sc Sc Sc Sc Cl", "lowest_form_A": [[2.04, 1.54, 0.22], [2.04, 4.02, 1.26], [0.0, 2.27, 1.93], [0.0, 6.84, 24.49], [2.04, 8.59, 25.15], [2.04, 6.11, 26.2], [6.13, 1.54, 0.22], [6.13, 4.02, 1.26], [4.09, 2.27, 1.93], [4.09, 6.84, 24.49], [6.13, 8.59, 25.15], [6.13, 6.11, 26.2], [10.22, 1.54, 0.22], [10.22, 4.02, 1.26], [8.17, 2.27, 1.93], [8.17, 6.84, 24.49], [10.22, 8.59, 25.15], [10.22, 6.11, 26.2], [0.0, 8.48, 0.87], [0.0, 3.91, 25.54], [4.09, 8.48, 0.87], [4.09, 3.91, 25.54], [8.17, 8.48, 0.87], [8.17, 3.91, 25.54], [2.04, 6.94, 2.26], [2.04, 0.47, 2.87], [0.0, 7.81, 3.84], [2.04, 3.21, 3.89], [2.04, 5.95, 4.82], [2.05, 8.7, 5.69], [0.01, 4.13, 5.71], [2.07, 2.3, 6.63], [0.05, 0.45, 7.64], [2.05, 5.07, 7.57], [2.09, 7.84, 8.54], [2.15, 1.33, 9.33], [-0.04, 6.0, 9.39], [2.08, 4.06, 10.34], [1.93, 6.66, 10.96], [-0.06, 2.42, 11.14], [3.65, -0.58, 11.3], [2.05, 2.94, 12.95], [2.15, 7.61, 13.4], [2.06, 5.1, 14.42], [-0.0, 6.85, 15.06], [2.02, 2.21, 15.42], [2.03, 8.67, 16.02], [-0.02, 1.35, 17.04], [2.04, 5.93, 17.05], [2.03, 3.21, 18.0], [2.03, 0.44, 18.85], [-0.01, 5.03, 18.9], [2.03, 6.85, 19.79], [-0.01, 8.68, 20.69], [2.03, 4.11, 20.75], [2.04, 1.35, 21.59], [2.04, 7.76, 22.53], [-0.0, 3.22, 22.58], [2.04, 5.03, 23.55], [2.04, 2.35, 24.16], [6.14, 6.93, 2.26], [6.14, 0.47, 2.86], [4.09, 7.81, 3.83], [6.14, 3.22, 3.88], [6.14, 5.94, 4.81], [6.12, 8.7, 5.65], [4.09, 4.12, 5.7], [6.12, 2.31, 6.6], [4.09, 0.46, 7.55], [6.13, 5.06, 7.55], [6.07, 7.83, 8.42], [6.08, 1.38, 9.31], [4.06, 6.02, 9.39], [6.09, 4.12, 10.32], [6.04, 6.89, 10.94], [4.04, 2.22, 11.2], [6.07, 0.48, 11.84], [6.07, 2.96, 12.95], [6.1, 7.59, 13.44], [6.12, 5.09, 14.45], [4.08, 6.82, 15.12], [6.12, 2.22, 15.45], [6.12, 8.68, 16.05], [4.07, 1.33, 17.02], [6.11, 5.93, 17.08], [6.12, 3.2, 18.02], [6.12, 0.45, 18.85], [4.07, 5.02, 18.9], [6.12, 6.85, 19.8], [4.07, 8.68, 20.7], [6.12, 4.11, 20.76], [6.12, 1.35, 21.6], [6.12, 7.77, 22.53], [4.08, 3.22, 22.58], [6.12, 5.03, 23.55], [6.12, 2.35, 24.16], [10.22, 6.94, 2.26], [10.22, 0.47, 2.87], [8.18, 7.81, 3.83], [10.22, 3.21, 3.89], [10.22, 5.95, 4.82], [10.23, 8.71, 5.67], [8.18, 4.14, 5.7], [10.23, 2.31, 6.61], [8.17, 0.49, 7.5], [10.22, 5.06, 7.56], [10.27, 7.83, 8.45], [10.23, 1.41, 9.31], [8.15, 5.96, 9.4], [10.19, 4.14, 10.31], [10.21, 6.82, 10.96], [8.14, 2.28, 11.23], [10.18, 0.48, 11.84], [10.22, 2.95, 12.94], [10.13, 7.56, 13.45], [10.17, 5.07, 14.45], [8.14, 6.85, 15.12], [10.19, 2.23, 15.45], [10.18, 8.68, 16.06], [8.15, 1.34, 17.03], [10.2, 5.94, 17.06], [10.2, 3.21, 18.02], [10.21, 0.45, 18.85], [8.16, 5.03, 18.91], [10.21, 6.85, 19.8], [8.17, 8.68, 20.7], [10.21, 4.11, 20.76], [10.21, 1.35, 21.6], [10.21, 7.77, 22.52], [8.17, 3.22, 22.58], [10.21, 5.03, 23.55], [10.21, 2.35, 24.16], [-0.0, 5.04, 2.98], [0.02, 1.4, 4.77], [0.01, 6.88, 6.6], [0.03, 3.23, 8.44], [-0.04, 5.14, 12.34], [-0.06, 0.64, 14.16], [-0.01, 4.12, 16.16], [-0.01, 7.75, 17.91], [-0.01, 2.28, 19.8], [-0.01, 5.95, 21.66], [-0.0, 0.45, 23.43], [4.09, 5.04, 2.97], [4.08, 1.4, 4.73], [4.09, 6.87, 6.59], [4.1, 3.24, 8.43], [4.09, 5.15, 12.31], [4.08, 0.7, 14.05], [4.08, 4.08, 16.18], [4.07, 7.75, 17.93], [4.08, 2.28, 19.8], [4.08, 5.95, 21.66], [4.08, 0.45, 23.43], [8.18, 5.04, 2.97], [8.18, 1.4, 4.76], [8.18, 6.88, 6.61], [8.15, 3.23, 8.45], [8.16, 8.7, 10.19], [8.13, 5.12, 12.28], [8.14, 0.7, 14.02], [8.15, 4.11, 16.2], [8.16, 7.75, 17.94], [8.16, 2.28, 19.81], [8.17, 5.95, 21.66], [8.17, 0.45, 23.43], [0.32, 9.24, 11.63]], "top_of_the_easiest_route_A": [[2.04, 1.54, 0.22], [2.04, 4.02, 1.26], [0.0, 2.27, 1.93], [0.0, 6.84, 24.49], [2.04, 8.59, 25.15], [2.04, 6.11, 26.2], [6.13, 1.54, 0.22], [6.13, 4.02, 1.26], [4.09, 2.27, 1.93], [4.09, 6.84, 24.49], [6.13, 8.59, 25.15], [6.13, 6.11, 26.2], [10.22, 1.54, 0.22], [10.22, 4.02, 1.26], [8.17, 2.27, 1.93], [8.17, 6.84, 24.49], [10.22, 8.59, 25.15], [10.22, 6.11, 26.2], [0.0, 8.48, 0.87], [0.0, 3.91, 25.54], [4.09, 8.48, 0.87], [4.09, 3.91, 25.54], [8.17, 8.48, 0.87], [8.17, 3.91, 25.54], [2.05, 6.96, 2.25], [2.04, 0.49, 2.86], [0.0, 7.84, 3.82], [2.04, 3.24, 3.87], [2.04, 5.99, 4.81], [2.04, 8.76, 5.7], [0.0, 4.17, 5.68], [2.04, 2.35, 6.59], [0.01, 0.5, 7.54], [2.04, 5.15, 7.56], [2.02, 7.96, 8.59], [2.03, 1.5, 9.24], [-0.03, 6.01, 9.35], [1.99, 4.18, 10.29], [1.89, 6.77, 10.98], [0.04, 2.05, 11.05], [1.7, 2.88, 12.82], [4.07, 2.74, 13.84], [1.86, 7.38, 13.47], [2.05, 4.92, 14.46], [-0.05, 6.73, 15.16], [2.01, 2.16, 15.42], [2.04, 8.6, 16.04], [-0.01, 1.27, 17.03], [2.03, 5.88, 17.09], [2.03, 3.15, 18.04], [2.04, 0.38, 18.86], [0.0, 4.98, 18.93], [2.04, 6.8, 19.81], [0.0, 8.64, 20.71], [2.04, 4.08, 20.78], [2.04, 1.32, 21.6], [2.04, 7.74, 22.54], [-0.0, 3.2, 22.59], [2.04, 5.01, 23.56], [2.04, 2.34, 24.16], [6.13, 6.96, 2.25], [6.13, 0.49, 2.86], [4.08, 7.84, 3.83], [6.13, 3.24, 3.88], [6.13, 5.98, 4.81], [6.12, 8.74, 5.66], [4.08, 4.18, 5.69], [6.12, 2.35, 6.6], [4.08, 0.52, 7.59], [6.12, 5.12, 7.54], [6.07, 7.88, 8.43], [6.1, 1.42, 9.3], [4.03, 6.13, 9.4], [6.15, 4.23, 10.29], [6.02, 6.95, 10.95], [4.19, 2.56, 11.11], [6.05, 0.59, 11.88], [6.47, 3.07, 12.89], [6.3, 7.52, 13.43], [6.12, 5.05, 14.48], [4.05, 6.74, 15.15], [6.16, 2.17, 15.43], [6.15, 8.62, 16.05], [4.09, 1.25, 17.0], [6.14, 5.9, 17.11], [6.14, 3.15, 18.04], [6.13, 0.39, 18.86], [4.08, 4.98, 18.95], [6.13, 6.81, 19.82], [4.08, 8.64, 20.7], [6.13, 4.08, 20.78], [6.13, 1.32, 21.6], [6.13, 7.74, 22.54], [4.09, 3.2, 22.59], [6.13, 5.01, 23.56], [6.13, 2.34, 24.16], [10.22, 6.95, 2.25], [10.21, 0.48, 2.86], [8.17, 7.83, 3.82], [10.21, 3.24, 3.87], [10.21, 5.98, 4.8], [10.22, 8.73, 5.65], [8.17, 4.17, 5.68], [10.22, 2.34, 6.58], [8.16, 0.52, 7.49], [10.22, 5.09, 7.53], [10.28, 7.86, 8.42], [10.25, 1.4, 9.27], [8.18, 5.99, 9.38], [10.25, 4.12, 10.29], [10.28, 6.85, 10.92], [8.28, 2.26, 11.17], [10.36, 0.39, 11.79], [10.32, 2.91, 12.92], [10.23, 7.51, 13.43], [10.21, 4.99, 14.47], [8.22, 6.78, 15.14], [10.22, 2.18, 15.43], [10.22, 8.62, 16.06], [8.19, 1.28, 17.02], [10.22, 5.87, 17.1], [10.21, 3.15, 18.03], [10.22, 0.41, 18.86], [8.17, 4.98, 18.93], [10.22, 6.81, 19.82], [8.17, 8.64, 20.71], [10.22, 4.08, 20.77], [10.22, 1.32, 21.6], [10.22, 7.74, 22.54], [8.17, 3.2, 22.59], [10.21, 5.01, 23.56], [10.22, 2.34, 24.16], [0.0, 5.06, 2.96], [0.0, 1.43, 4.73], [0.0, 6.92, 6.59], [-0.01, 3.28, 8.38], [-0.06, 5.12, 12.32], [-0.04, 0.57, 14.06], [-0.01, 4.04, 16.22], [-0.01, 7.69, 17.96], [0.0, 2.23, 19.81], [-0.0, 5.92, 21.68], [0.0, 0.44, 23.44], [4.09, 5.06, 2.96], [4.08, 1.44, 4.75], [4.08, 6.93, 6.6], [4.09, 3.33, 8.39], [2.8, 9.32, 11.59], [4.08, 5.28, 12.36], [4.09, 4.04, 16.3], [4.08, 7.69, 17.94], [4.09, 2.24, 19.82], [4.09, 5.92, 21.68], [4.09, 0.43, 23.43], [8.17, 5.06, 2.95], [8.17, 1.42, 4.75], [8.17, 6.92, 6.6], [8.18, 3.27, 8.42], [8.18, 8.72, 10.19], [8.23, 5.22, 12.28], [8.24, 0.65, 14.01], [8.17, 4.06, 16.21], [8.19, 7.7, 17.96], [8.17, 2.24, 19.82], [8.17, 5.92, 21.68], [8.17, 0.44, 23.44], [4.09, 9.51, 13.68]]}, "notes_on_the_results": {"doubts": ["For Cl in place of Sc, with one Sc vacancy, at the boundary: its route along [001] passes a form with an atom on another element's site, and such routes weren't sought systematically.", "For Cl in place of Sc, with one Sc vacancy, at the boundary: its route along [1-20] passes a form with an atom on another element's site, and such routes weren't sought systematically.", "For Cl in place of Sc, with one Sc vacancy, at the boundary: its highest hop along [1-20] moves 3 atoms at once, by 7.1 Å in all, in a cell only 9.1 Å wide, so its barrier may depend on that width.", "For Cl in place of Sc, with one Sc vacancy, in the perfect crystal: its route in any direction passes a form with an atom on another element's site, and such routes weren't sought systematically.", "In the perfect crystal a lone Sc vacancy's lowest route passes through antisites in r²SCAN. Those weren't sought systematically beside the guest, so the guest's barrier may be too high, and its values don't compare with that vacancy's."]}, "run_times": ["search for forms and paths on the learned potential PET-MAD (167 atoms): 6,894 s on 16 vCPUs (Intel Xeon).", "r²SCAN relaxations of forms, paths and saddles in the DFT code, 17 runs (167 atoms): 10 to 152 s each on one H100.", "force constants on the learned potential PET-MAD, from which DFT's optimiser starts, 14 runs (167 atoms): 53 to 486 s each on 8 vCPUs (AMD EPYC, Intel Xeon).", "search for forms and paths on the learned potential PET-MAD, 19 runs (107 to 167 atoms): 4 to 2,872 s each on 8 vCPUs (AMD EPYC, Intel Xeon).", "r²SCAN single point, with a search for lower electronic states, in the DFT code, 9 runs (167 atoms): 25 to 33 s each on one H100.", "PBEsol stresses of the perfect crystal, for its lattice, in the DFT code (4 atoms): 5 s on 16 vCPUs (AMD EPYC).", "PBEsol single point, with a search for lower electronic states, in the DFT code, 4 runs (167 atoms): 20 to 28 s each on one H100.", "RPBE stresses of the perfect crystal, for its lattice, in the DFT code (4 atoms): 5 s on 16 vCPUs (AMD EPYC).", "RPBE single point, with a search for lower electronic states, in the DFT code, 4 runs (167 atoms): 20 to 22 s each on one H100.", "r²SCAN single point, with a search for lower electronic states, in the DFT code (168 atoms): 477 s on 16 vCPUs (Intel Xeon).", "PBEsol single point, with a search for lower electronic states, in the DFT code (168 atoms): 257 s on 16 vCPUs (Intel Xeon).", "RPBE single point, with a search for lower electronic states, in the DFT code (168 atoms): 248 s on 16 vCPUs (AMD EPYC 9R45).", "r²SCAN relaxations of forms, paths and saddles in the DFT code, 10 runs (107 atoms): 114 to 957 s each on 8 vCPUs (AMD EPYC 9755).", "r²SCAN single point, with a search for lower electronic states, in the DFT code, 8 runs (107 to 108 atoms): 233 to 323 s each on 8 vCPUs (AMD EPYC 9755, Intel Xeon).", "PBEsol single point, with a search for lower electronic states, in the DFT code, 5 runs (107 to 108 atoms): 114 to 143 s each on 8 vCPUs (AMD EPYC, AMD EPYC 9755).", "RPBE single point, with a search for lower electronic states, in the DFT code, 5 runs (107 to 108 atoms): 113 to 188 s each on 8 vCPUs (AMD EPYC, AMD EPYC 9755)."]}